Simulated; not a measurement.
{"reaction": "In(CH3)3 + SiH2Cl2 → In(CH3)2Cl + SiH2ClCH3", "what": "Exchange of ligands in the gas: CH3 on In changes places with Cl on the Si of SiH2Cl2.", "about": "One reaction of two uncharged molecules in the gas. The first is a precursor for atomic layer or chemical vapour deposition, a fragment of one or the product of its earlier exchanges, and the other a co-reactant, etchant, by-product or radical that it may meet. Such reactions run where doses overlap, and are only analogues of those on a surface. The reaction was listed by rule, so the same pair may react faster in another way, and its molecules may never have been made. Each is taken as a monomer, though some, such as BH3 and many of Al's, dimerise. Formulas show which atoms are joined, and no multiple bonds.", "method": {"program": "PySCF 2.15.1, in Gaussian basis sets with density fitting. Elements beyond Kr have scalar-relativistic core potentials, and lighter ones no relativity.", "search": "The learned potential OrbMol-v2 searched each molecule's shapes, conformers and spins. It sought the path from random guesses with the bonds half made, and by drawing the free molecules together, and followed each saddle down on both sides. Isomers of one complex are taken to interconvert freely.", "structures": "The lowest few forms of each molecule and the lowest path's saddles were relaxed in ωB97X-D3(BJ), in def2-TZVP with def2-SVP on C and H. So were that path's intermediates, and the reactants' complex and the deepest one where the potential binds them by over 34 kJ/mol, in one whole spin. That functional also gave the harmonic vibrations (by finite differences), the dipoles, the Mayer bond orders and the Hirshfeld charges, whose free atoms are spherical, spin-restricted Hartree–Fock ones.", "energies": "Single points on those structures in def2-TZVPD, with no counterpoise correction. ωB97M-V is the main method, and each molecule has the spin that is lowest in it. Open shells are unrestricted, and so is a singlet saddle, pair's complex or molecule with a partly filled d shell, where ωB97X-D3(BJ) finds that lower. Those states were tested for stability only in that functional, from which the others start. The d⁰ molecules of Cr, Ru and Os were tested too, unless a doubt says otherwise, but are taken as open shells only where all four functionals prefer that by 8 kJ/mol or more, since exact exchange favours it. Other singlet molecules are restricted and untested. r²SCAN has no exact exchange, and usually puts barriers too low. Spin–orbit coupling is left out, but for the levels of free O, OH and halogen atoms, which are from separate first-order PBE0 runs in our DFT code.", "CCSD(T)": "On restricted Hartree–Fock orbitals with a frozen core, in def2-TZVPP, plus MP2's change on going to def2-QZVPP. It isn't extrapolated to a complete basis. Transition metals' outer s and p shells, and the d shells of Ga to Br and In to I, are correlated in these valence bases with no counterpoise correction, which overbinds their saddles and complexes (by up to 26 kJ/mol, or 39%, in a few tests in MP2).", "thermal_terms": "Ideal gases at 1 bar, of rigid rotors with unscaled harmonic vibrations, each in one conformer. The entropy of modes under about 100 cm⁻¹ is damped by Grimme's formula. All the methods share these terms.", "rates": "Transition-state theory from the free reactants over each saddle, with Eckart's tunnelling. That is in series with their meeting, as hard spheres 5 Å across, and with the products' parting, by detailed balance with such a meeting (or for a single product, with its falling apart at kT/h). They're forward rates, in the limit of high pressure, with any complex in a steady state. An error of 10 kJ/mol changes one eightfold at 300 °C. The shared entropies' error can be tenfold too, and isn't in the spread."}, "known_errors": ["Against measurements on small molecules, ωB97M-V missed three of our five marks. Its reaction enthalpies are off by 7 kJ/mol on average (8%) in 27 cases with no transition metal, which passed, and by 20 (24%) in 14 with one, which missed. Its 16 rates of abstraction are off threefold on average, which passed. Its 12 other rates are off twentyfold, and their changes between like cases by 106%, which missed. The worst are its only two of transition metals: Ti(NMe2)4 with NH3 is ten million times too slow, for no known reason, and Fe(CO)4 with H2, which changes spin, 20,000 times too fast. Its 20 activation energies are off by 7 kJ/mol (42%), which missed. In that order CCSD(T), which lacks that Ti case, is off by 6%, 16%, elevenfold, eightfold and 21%. Four more cases have no calculated rate. Nearly all the rates are of silanes and germanes, and none is of Mo, W, Ru, Rh or Ir, nor of an exchange between centres, a silylation, an addition to an oxo or a transfer of O.", "In 47 random cases with a rate, most of them small, a separate search from other random starts gave one over ten times higher in 1 (2%), by 300,000 times, and over ten times lower in 2.", "DFT refines only the potential's lowest saddle for a stage, unless that fails. "], "molecules": {"In(CH3)3": {"spin": "singlet", "reacting_bonds": ["In–C 2.15 Å, order 1.03"], "charges_e": ["In +0.60"], "dipole_D": 0.01, "symmetry_number": 6}, "SiH2Cl2": {"spin": "singlet", "reacting_bonds": ["Si–Cl 2.04 Å, order 1.18"], "charges_e": ["Si +0.35"], "dipole_D": 1.23, "symmetry_number": 2}, "In(CH3)2Cl": {"spin": "singlet", "reacting_bonds": ["In–Cl 2.36 Å, order 0.92"], "charges_e": ["In +0.62"], "dipole_D": 3.84, "symmetry_number": 2}, "SiH2ClCH3": {"spin": "singlet", "reacting_bonds": ["Si–C 1.86 Å, order 1.13"], "charges_e": ["Si +0.35"], "dipole_D": 1.95, "symmetry_number": 1}}, "reaction_enthalpy_at_298_K_kJ_mol": {"ωB97M-V": -75.6, "PW6B95-D3(BJ)": -78.4, "PBE0-D3(BJ)": -78.7, "r²SCAN-D4": -80.9, "CCSD(T)": -73.8, "range": "7.1 kJ/mol, 9% of their mean size", "signs": "agree"}, "of_which_zero_point_kJ_mol": 4.5, "reaction_entropy_at_298_K_J_mol_K": -5.6, "ωB97M-V_reaction_free_energy_at_1_bar_kJ_mol": {"100 °C": -73.8, "200 °C": -73.6, "300 °C": -73.4, "400 °C": -73.2}, "paths": [{"whole_spin": "singlet", "tries": 152, "path": "The lowest found. A lower one may exist.", "stages": [{"saddle_between": "the reactants' complex and the products' complex, by descents in DFT", "imaginary_mode_cm-1": "84i", "enthalpy_over_the_free_reactants_at_298_K_kJ_mol": {"ωB97M-V": 69.4, "PW6B95-D3(BJ)": 64.1, "PBE0-D3(BJ)": 62.0, "r²SCAN-D4": 60.5, "CCSD(T)": 69.9, "range": "9.4 kJ/mol, 14% of their mean size", "signs": "agree"}, "of_which_zero_point_kJ_mol": 7.8, "entropy_at_298_K_J_mol_K": -192.2, "parting": ["In–C 2.50 Å, order 0.32", "Si–Cl 2.24 Å, order 0.75"], "forming": ["In–Cl 2.53 Å, order 0.45", "Si–C 2.06 Å, order 0.80"], "charge_on_the_first_reactants_atoms_e": 0.24, "structure_Å": "In 0.00 0.00 0.00; C -1.76 -0.15 1.17; H -1.85 0.76 1.78; H -2.65 -0.23 0.52; H -1.72 -1.03 1.82; C 1.52 0.87 1.79; H 2.49 0.90 2.31; H 1.36 -0.24 1.78; H 0.78 1.31 2.47; C 1.21 -0.94 -1.46; H 0.63 -1.65 -2.06; H 1.65 -0.18 -2.11; H 2.03 -1.49 -0.96; Cl 0.20 2.46 -0.53; Si 2.24 2.16 0.35; H 3.10 1.09 -0.20; H 2.53 3.10 1.45; Cl 2.98 3.57 -1.15"}], "lowest_complexes_found": [{"what": "the products' complex", "enthalpy_over_the_free_reactants_at_298_K_kJ_mol": {"ωB97M-V": -111.3, "PW6B95-D3(BJ)": -111.5, "PBE0-D3(BJ)": -112.4, "r²SCAN-D4": -114.3, "range": "3.0 kJ/mol, 3% of their mean size", "signs": "agree"}, "entropy_at_298_K_J_mol_K": -162.4, "parting": ["In–C 4.14 Å, order 0.00", "Si–Cl 3.57 Å, order 0.03"], "forming": ["In–Cl 2.39 Å, order 0.82", "Si–C 1.85 Å, order 1.15"], "other_bonds_between_the_two": ["In–Cl 2.82 Å, order 0.23"], "charge_on_the_first_reactants_atoms_e": 0.16}]}], "rates": {"°C": [100, 200, 300, 400], "log10_rate_constant_cm3_per_molecule_and_s": {"ωB97M-V": [-26.2, -23.9, -22.4, -21.3], "PW6B95-D3(BJ)": [-25.4, -23.3, -21.9, -20.9], "PBE0-D3(BJ)": [-25.1, -23.1, -21.7, -20.7], "r²SCAN-D4": [-24.9, -22.9, -21.6, -20.6], "CCSD(T)": [-26.2, -24.0, -22.4, -21.3], "range": [1.3, 1.1, 0.8, 0.7]}, "ωB97M-V_log10_chance_per_collision": [-16.6, -14.4, -12.9, -11.9], "ωB97M-V_limited_at_300_°C_by": "a saddle", "ωB97M-V_tunnelling_factor_at_the_highest_saddle": [1.0, 1.0, 1.0, 1.0]}, "run_times": ["search over shapes, conformers and spins, with the learned potential OrbMol-v2, 4 runs (5 to 13 atoms): 13 to 24 s each on 4 vCPUs (AMD EPYC, Intel Xeon).", "ωB97X-D3(BJ) relaxations and vibrations, and single points in four functionals, in PySCF, 4 runs (5 to 13 atoms): 65 to 356 s each on 4 vCPUs (AMD EPYC).", "search for a reaction's path, with the learned potential OrbMol-v2, 2 runs (18 atoms): 410 to 629 s each on 16 vCPUs (AMD EPYC).", "ωB97X-D3(BJ) saddle search and vibrations, and single points in four functionals, in PySCF (18 atoms): 2,590 s on 8 vCPUs (AMD EPYC).", "ωB97X-D3(BJ) relaxation of a complex, its vibrations, and single points in four functionals, in PySCF (18 atoms): 982 s on 8 vCPUs (AMD EPYC).", "CCSD(T) in a triple-zeta basis, and MP2 in that and a quadruple-zeta one, in PySCF (18 atoms): 2,914 s on 32 vCPUs (Intel Xeon).", "CCSD(T) in a triple-zeta basis, and MP2 in that and a quadruple-zeta one, in PySCF, 2 runs (10 to 13 atoms): 387 to 517 s each on 8 vCPUs (AMD EPYC).", "CCSD(T) in a triple-zeta basis, and MP2 in that and a quadruple-zeta one, in PySCF, 2 runs (5 to 8 atoms): 63 to 145 s each on 4 vCPUs (AMD EPYC)."]}